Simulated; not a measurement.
{"formula": "Sr2Ti4O9F2", "space_group": "C2/m", "property": "orbital make-up of the electronic states", "method": {"name": "r²SCAN, with Löwdin's projections of the states", "program": "our DFT code", "known_error": "In our tests on 61 crystals, our DFT code and VASP agreed within 0.05 eV on a centre and 1 point on a share nine times in ten, but another choice of orbitals often changes a share by 10 to 60% of itself, and typically moves a centre by 0.1 eV, or by 0.3 for an early metal's d and 0.7 for a metal's p."}, "notes": ["Our DFT code projects the states on free atoms' orbitals, made orthogonal by Löwdin's method, and our own script averages over energy, so counts and shares are approximate.", "A shell's centre is the mean energy of the middle 80% of its filled states, over all its element's atoms, and its marks are the means around their 10% and 90% points. Its count includes its share of the bonds, so a formally empty shell has one too.", "What a shell has below the lowest energy that is counted, as in the 2s bands of N, O and F, is left out, so its count can be short.", "Energies are from the valence-band top, and states are counted down to −12 eV. A shell may have gaps between its marks, so its centre is a mean and needn't be a level. Weight in a distant band can pull a mark far out, and the centre too.", "The shares of the highest filled and the lowest empty state are means over any states that are degenerate with them. Those within 0.3 eV can differ, since a flatter band nearby can outweigh that state.", "The rest of the states lies in shells that aren't named, such as most elements' outer s, or in no orbital, as between the atoms. Most metals' empty p shells aren't projected on, so their neighbours' counts and shares take in part of that weight.", "The empty d shell of Sr is projected on for the shares, and not for the counts.", "The d shell of Sr is wide enough to take in part of the neighbours' states, so its weight in the filled states can be too high.", "The remaining notes are on the crystal's structure and ground state.", "In a wide-gap oxide of Ti, V, Nb, Ta, Mo or W, the gap in r²SCAN is typically 0 to 15% below the measured edge of absorption, by our tests."], "values": {"filled_shells": {"Ti 3d": {"electrons_per_atom": 2.0, "centre_eV": -3.04, "lower_mark_eV": -4.1, "upper_mark_eV": -1.3}, "O 2p": {"electrons_per_atom": 4.9, "centre_eV": -2.12, "lower_mark_eV": -3.9, "upper_mark_eV": -0.5}, "F 2p": {"electrons_per_atom": 5.7, "centre_eV": -3.06, "lower_mark_eV": -4.0, "upper_mark_eV": -1.9}}, "shares_within_0.3_eV_of_the_valence_band_top_percent": {"O 2p": 95, "Ti 3d": 2, "F 2p": 1, "Sr 4d": 1, "the rest": 1}, "shares_within_0.3_eV_of_the_conduction_band_bottom_percent": {"Ti 3d": 94, "O 2p": 5, "Sr 4d": 1, "the rest": 1}, "shares_of_the_highest_filled_state_percent": {"O 2p": 96, "F 2p": 1, "Ti 3d": 1, "Sr 4d": 1, "the rest": 1}, "shares_of_the_lowest_empty_state_percent": {"Ti 3d": 96, "O 2p": 2, "Sr 4d": 1}}, "structure": {"cell": {"a": 14.772, "b": 3.815, "c": 10.285, "beta": 133.86}, "sites": [["Sr", "4i", 0.4175, 0, 0.1476], ["Ti", "4i", 0.1168, 0, 0.544], ["Ti", "4i", 0.1624, 0, 0.2296], ["O", "2a", 0, 0, 0], ["O", "4i", 0.0639, 0, 0.6643], ["O", "4i", 0.1117, 0, 0.3421], ["O", "4i", 0.3042, 0, 0.7608], ["O", "4i", 0.3529, 0, 0.4364], ["F", "4i", 0.2084, 0, 0.0576]], "relaxed_in": "r²SCAN", "starting_structure": "a guess, made by putting other elements into another crystal's structure, and relaxing or resizing it with learned potentials"}, "ground_state": {"method": "r²SCAN", "program": "our DFT code", "energy_above_hull_meV_per_atom": 2, "magnetic_order": "none"}, "run_times": {"this_property": ["Our DFT code, r²SCAN single point with density of states, 2 runs (17 atoms, 7×7×7 k-mesh, 16×16×16 k-mesh for the density of states): 1.7 to 2.1 min each on 16 vCPUs (AMD EPYC).", "Of these, the runs added for the analysis of the shells (methods run: r²SCAN) used 27 vCPU-minutes.", "Of these, the runs added for the analysis of the band edges (methods run: r²SCAN) used 33 vCPU-minutes.", "A calculation may also rest on runs that weren't added for it."]}}